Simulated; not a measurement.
{"property": "local vibrational modes of a defect", "host": "monoclinic HfO₂", "formula": "HfO2", "defect": "C on a site of O paired with In on a site of Hf", "symbol": "C_O–In_Hf", "charge": "+3", "space_group_of_the_host": "P2_1/c", "series": ["Local modes of C on a site of O paired with another defect, in monoclinic HfO₂", "Local modes of C_O–In_Hf in monoclinic HfO₂, by charge", "Local modes of C_O–In_Hf(+3) across hosts"], "method": "Every value is calculated by DFT, and not measured, in the plane-wave PAW program VASP 6.6.1, and is in the meta-GGA r²SCAN unless it's under another method's name. The cell has 96 sites, on the lattice of r²SCAN in our DFT code, with one mean-value k-point, a cutoff of 500 eV and the PAW files C_GW_new, Hf_sv_GW, In_d and O_GW_new. Its charge has a uniform background, and its forces no correction for that. Each run began with a rough one in PBEsol, from neutral atoms, whose mismatch in charge can set off a BRMIX warning there. The form and spin that it starts from were the lowest at this charge in HSE06, in a search of many sites, shapes and spins in our DFT code, on an earlier build, in which this charge is stable for some Fermi levels. That leaves out states whose carrier spreads into the host's bands. Such a search misses a lower form in about 4% of cases. r²SCAN relaxed that start, and moved the light atom (C#1) by ±0.02 Å along three axes. The other force constants began as the perfect supercell's in r²SCAN, with guessed springs for new bonds. Those that a local mode needs were then calculated, by further moves along it, until at least 95% of it lay along calculated moves. That analysis is by our own code. To compare methods, the screened hybrid HSE06 and the GGAs PBEsol and RPBE were each set to relax the defect in that cell, and to move it there along the highest of those modes, up to three (only the highest of a degenerate set), allowing for a small change in their shape. All keep that one lattice. Each method's own would change its values. There is no dispersion term, spin–orbit coupling, temperature or zero-point expansion of the lattice.", "lab_check": "For modes of heavier atoms, r²SCAN passed a check against 45 measured lines in semiconductors, with none in an oxide. It found no mode for one. Its harmonic values of the rest were 2.0% off on average and 9% at worst, and its changes between defects in one host were 8% off, with the right sign in 269 of the 270 that were over 3%. HSE06 was about 2% off, and PBEsol and RPBE 3 to 4% too low. Over both H and heavier atoms, 45 isotope shifts were 4.6% off. Most of the measured lines were read in abstracts, reviews and tables, and no mode in a gap of the host's bands was among them.", "known_error": "In 95 defects in oxides, nitrides and other crystals with wide gaps, a cell of about twice this size changed local modes by 0.5% on average and 2.6% at most, but for one that relaxed otherwise. A 2×2×2 k-mesh changed those of about 120 defects by 0.2% on average and 3% at most. Harder PAW files at 950 eV changed 115 defects' modes by 0.5% on average and 7% at most. Moving every atom changed three defects' by at most 0.2%. A mode near a band's edge can count as local in one cell and not in another, and one can be missed if it's weakly localised, above all in a gap, or if it lies mostly on a displaced neighbour. Under 1,000 cm⁻¹ HSE06's values, which come from its forces, are now and then rough. ", "definitions": "A local mode here lies outside the perfect crystal's phonon bands (over 1% above their top, or in a gap and 2.5% clear of them), and has at least 30% of its kinetic energy on the light atoms and their neighbours. The defect's other atoms may have modes of their own, which are given apart, and only where they were calculated and lie over 2% above the bands. The point group is that of the atoms within about 3 Å of the defect, to 0.05 Å. Modes that it makes degenerate are given as one, at their mean, since the cell's shape and its k-points can split them, and can lower the point group too. Wavenumbers are harmonic unless they're called anharmonic, and are for each element's commonest isotope. Whether a mode shows in infrared absorption or Raman scattering isn't calculated. A light atom's force constants and own wavenumbers are with every other atom held, along its three principal axes, and aren't lines of a spectrum. Its quartiles are those of the wavenumbers among which its kinetic energy along that axis is shared once all atoms move. Inside the host's bands these are rough, since they rest mostly on the perfect crystal's force constants, and are no sharp lines. A small v is a vacancy.", "notes": ["In the search r²SCAN preferred a somewhat different structure, so in r²SCAN this one may be metastable."], "structure_in_r²SCAN": {"shape": "One C lies between the sites, with 3 O at 1.40 to 1.45 Å, 1 In at 2.16 Å and 2 Hf at 2.76 to 2.82 Å. One In lies between the sites, with 4 O at 2.04 to 2.38 Å and 1 C at 2.16 Å. A 7-fold site of Hf is empty, 1.13 Å from the C and 1.10 Å from the In. A 3-fold site of O is empty, 2.36 Å from the C and 1.80 Å from the In. The two empty sites are 2.05 Å apart. Those two atoms are 2.16 Å apart.", "point_group": "C1", "atoms_Å": {"C#1": "0.000 0.000 0.000", "O#2": "-0.827 0.473 -1.021", "O#3": "0.652 -1.227 -0.280", "O#4": "1.047 1.000 0.039", "In#5": "-0.895 -0.126 1.965", "Hf#6": "2.458 -0.338 -1.203", "Hf#7": "0.185 2.310 -1.604"}, "largest_force_left_eV/Å": 0.006}, "electrons_in_r²SCAN": {"net_spin_μB": 0, "least_gap_within_one_spin_at_the_k_point_eV": 3.09, "energies_of_other_net_spins_above_it_unrelaxed_eV": {"2 μB": 2.77}}, "top_of_the_host's_phonon_bands_in_r²SCAN": "820 cm⁻¹, from the force constants of a perfect cell of 144 sites. Those lack the long-range field of the longest longitudinal optical waves, which may lie higher, or in a gap. Without that field a gap among the optical bands can also close, and a mode in it then isn't listed.", "local_modes": [{"r²SCAN_wavenumber_cm⁻¹": 1044, "degeneracy": 1, "lies": "27% above the host's phonon bands", "shares_of_its_kinetic_energy": {"C#1": 0.72, "O#2": 0.17, "O#3": 0.06, "O#4": 0.03}, "moves_for_a_longest_of_1": {"C#1": "-0.19 -0.13 0.97", "O#2": "-0.13 0.14 -0.38", "O#3": "0.11 -0.14 -0.16", "O#4": "0.10 0.08 -0.11"}, "changes_of_bonds_with_those_moves": {"C#1–O#2": 1.05, "C#1–O#3": 0.37, "C#1–O#4": 0.32, "C#1–In#5": -1.0, "C#1–Hf#6": 0.58, "C#1–Hf#7": 0.68}, "isotopes_in_r²SCAN": [{"change": "¹³C in place of ¹²C at C#1", "wavenumber_cm⁻¹": 1015, "shift_cm⁻¹": -29.1}, {"change": "¹⁸O in place of ¹⁶O at O#2", "wavenumber_cm⁻¹": 1035, "shift_cm⁻¹": -9.3}], "by_method_cm⁻¹": {"r²SCAN": 1044, "HSE06": 1091, "PBEsol": 1017, "RPBE": 1008}, "methods'_range_as_%_of_their_mean": 8.0}, {"r²SCAN_wavenumber_cm⁻¹": 954, "degeneracy": 1, "lies": "16% above the host's phonon bands", "shares_of_its_kinetic_energy": {"C#1": 0.67, "O#3": 0.11, "O#2": 0.11, "O#4": 0.02}, "moves_for_a_longest_of_1": {"C#1": "-0.84 0.54 -0.03", "O#2": "0.25 -0.12 0.22", "O#3": "0.23 -0.24 -0.11", "O#4": "0.15 -0.05 -0.03"}, "changes_of_bonds_with_those_moves": {"C#1–O#2": -1.06, "C#1–O#3": 1.19, "C#1–O#4": 0.3, "C#1–In#5": -0.29, "C#1–Hf#6": 0.81, "C#1–Hf#7": -0.42}, "isotopes_in_r²SCAN": [{"change": "¹³C in place of ¹²C at C#1", "wavenumber_cm⁻¹": 929, "shift_cm⁻¹": -24.7}], "by_method_cm⁻¹": {"r²SCAN": 954, "HSE06": 1010, "PBEsol": 956, "RPBE": 946}, "methods'_range_as_%_of_their_mean": 6.6}, {"r²SCAN_wavenumber_cm⁻¹": 871, "degeneracy": 1, "lies": "6% above the host's phonon bands", "shares_of_its_kinetic_energy": {"C#1": 0.55, "O#2": 0.16, "O#3": 0.13, "O#4": 0.05}, "moves_for_a_longest_of_1": {"C#1": "-0.54 -0.84 -0.07", "O#2": "0.39 0.21 0.18", "O#3": "0.02 0.40 0.12", "O#4": "0.13 0.17 -0.14"}, "changes_of_bonds_with_those_moves": {"C#1–O#2": -0.38, "C#1–O#3": -0.85, "C#1–O#4": 1.18, "C#1–In#5": -0.22, "C#1–Hf#6": 0.36, "C#1–Hf#7": 0.69}, "isotopes_in_r²SCAN": [{"change": "¹³C in place of ¹²C at C#1", "wavenumber_cm⁻¹": 854, "shift_cm⁻¹": -17.6}], "by_method_cm⁻¹": {"r²SCAN": 871, "HSE06": 930, "PBEsol": 884, "RPBE": 863}, "methods'_range_as_%_of_their_mean": 7.5}], "light_atoms_in_r²SCAN": [{"atom": "C#1", "neighbours_Å": {"O#2": 1.396, "O#3": 1.417, "O#4": 1.449, "In#5": 2.163, "Hf#6": 2.757, "Hf#7": 2.818}, "principal_axes": [{"axis": "-0.36 -0.10 0.93", "force_constant_eV/Å²": 39.1, "own_wavenumber_cm⁻¹": 941, "quartiles_cm⁻¹": [870, 1040, 1040]}, {"axis": "-0.75 0.62 -0.22", "force_constant_eV/Å²": 30.4, "own_wavenumber_cm⁻¹": 830, "quartiles_cm⁻¹": [620, 950, 950]}, {"axis": "0.55 0.78 0.30", "force_constant_eV/Å²": 23.8, "own_wavenumber_cm⁻¹": 735, "quartiles_cm⁻¹": [460, 870, 870]}]}], "bonds_by_method_Å": {"mean from C#1 to O#2, O#3 and O#4": {"r²SCAN": 1.421, "HSE06": 1.412, "PBEsol": 1.415, "RPBE": 1.423}}, "host_crystal": {"primitive_cell_Å": ["5.1136 0.0000 -0.0068", "0.0000 5.1816 0.0000", "-0.8647 0.0000 5.2237"], "supercell_matrices": {"96 sites": [[0, 0, -2], [2, 0, 1], [-1, -2, 0]]}}, "run_times": ["r²SCAN relaxation, force constants and local modes, in VASP, in the small cell (96 atoms): 8,431 s on 16 vCPUs (AMD EPYC).", "HSE06 relaxation and displacements, in VASP, in the small cell (96 atoms): 7,590 s on 32 vCPUs (AMD EPYC).", "PBEsol relaxation and displacements, in VASP, in the small cell (96 atoms): 2,460 s on 16 vCPUs (AMD EPYC).", "RPBE relaxation and displacements, in VASP, in the small cell (96 atoms): 1,559 s on 16 vCPUs (AMD EPYC).", "r²SCAN single point at another spin, in VASP, in the small cell (96 atoms): 145 s on 32 vCPUs (Intel Xeon)."]}